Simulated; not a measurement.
{"formula": "Fr2HgI4", "space_group": "P2_1/m", "property": "orbital make-up of the electronic states", "method": {"name": "r²SCAN+rVV10, with Löwdin's projections of the states", "program": "our DFT code", "known_error": "In our tests on 61 crystals, our DFT code and VASP agreed within 0.05 eV on a centre and 1 point on a share nine times in ten, but another choice of orbitals often changes a share by 10 to 60% of itself, and typically moves a centre by 0.1 eV, or by 0.3 for an early metal's d and 0.7 for a metal's p."}, "notes": ["Our DFT code projects the states on free atoms' orbitals, made orthogonal by Löwdin's method, and our own script averages over energy, so counts and shares are approximate.", "A shell's centre is the mean energy of the middle 80% of its filled states, over all its element's atoms, and its marks are the means around their 10% and 90% points. Its count includes its share of the bonds, so a formally empty shell has one too.", "Energies are from the valence-band top, and states are counted down to −17 eV. A shell may have gaps between its marks, so its centre is a mean and needn't be a level. Weight in a distant band can pull a mark far out, and the centre too.", "The shares of the highest filled and the lowest empty state are means over any states that are degenerate with them. Those within 0.3 eV can differ, since a flatter band nearby can outweigh that state.", "These states are calculated without spin–orbit coupling, which would split Hg 5d and I 5p.", "The remaining notes are on the crystal's structure and ground state.", "Nearly all the compounds of Fr from which the hull is built are copies of like elements' compounds, so a missing competing phase is likelier than usual.", "The gap of a halide in r²SCAN+rVV10 is typically 25 to 35% too narrow, by our tests.", "With spin–orbit coupling a gap in r²SCAN+rVV10 is usually too narrow, so it needn't be nearer the real one than the gap without."], "caution": "Some of these results are doubtful; see the notes after them.", "structure": {"cell": {"a": 7.781, "b": 8.319, "c": 11.197, "beta": 110.62}, "sites": [["Fr", "2e", 0.1952, 0.25, 0.0334], ["Fr", "2e", 0.3126, 0.25, 0.5976], ["Hg", "2e", 0.824, 0.25, 0.2272], ["I", "2e", 0.5829, 0.25, 0.3609], ["I", "2e", 0.6488, 0.25, 0.9556], ["I", "4f", 0.0586, 0.5174, 0.2906]], "relaxed_in": "r²SCAN+rVV10", "starting_structure": "a guess, made by putting other elements into another crystal's structure, with its cell estimated from like compounds, by learned potentials and a fit to DFT's volumes"}, "values": {"filled_shells": {"Hg 5d": {"electrons_per_atom": 10.0, "centre_eV": -6.12, "lower_mark_eV": -6.4, "upper_mark_eV": -5.5}, "I 5p": {"electrons_per_atom": 5.6, "centre_eV": -1.22, "lower_mark_eV": -3.0, "upper_mark_eV": -0.5}}, "shares_within_0.3_eV_of_the_valence_band_top_percent": {"I 5p": 94, "Hg 5d": 3, "the rest": 2}, "shares_within_0.3_eV_of_the_conduction_band_bottom_percent": {"I 5p": 39, "the rest": 60}, "shares_of_the_highest_filled_state_percent": {"I 5p": 95, "Hg 5d": 4, "the rest": 2}, "shares_of_the_lowest_empty_state_percent": {"I 5p": 34, "the rest": 66}}, "ground_state": {"method": "r²SCAN+rVV10", "program": "our DFT code", "energy_above_hull_meV_per_atom": 0, "magnetic_order": "none"}, "notes_on_the_results": {"notes": ["The rest of the states lies in shells that aren't named, such as most elements' outer s, or in no orbital, as between the atoms. At the conduction-band bottom it is so large that the named shells are a poor description. Most metals' empty p shells aren't projected on, so their neighbours' counts and shares take in part of that weight."]}, "run_times": {"this_property": ["Our DFT code, r²SCAN+rVV10 single point with density of states (14 atoms, 36 k-points, 336-point k-mesh for the density of states): 1.8 min on 16 vCPUs (Intel Xeon)."]}}